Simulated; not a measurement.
{"formula": "Ag2P2O7", "space_group": "C2/c", "property": "band gap", "method": {"name": "HSE06, without phonons or spin–orbit coupling", "program": "dft", "known_error": "We have no test on such magnets, and in our tests on 44 magnetic insulators of 3d metals HSE06 missed the measured gap by 0.7 eV on average."}, "notes": ["The least direct gap is taken within one spin.", "HSE06's band edges were sought on its k-mesh, at points where the ground state's bands lie at or near their edges, and where its own levels pointed to a narrower gap. So a place that symmetry doesn't fix is usually taken from those bands, and is only rough.", "Coordinates of k are in the reciprocal axes of the conventional cell.", "The remaining notes are on the crystal's structure and ground state.", "r²SCAN can choose the wrong magnetic order, or give one to a crystal that really has none."], "structure": {"cell": {"a": 13.695, "b": 5.066, "c": 8.607, "beta": 97.22}, "sites": [["Ag", "4a", 0, 0, 0], ["Ag", "4c", 0.25, 0.25, 0], ["P", "8f", 0.1069, 0.3888, 0.2622], ["O", "4e", 0, 0.5317, 0.25], ["O", "8f", 0.1101, 0.2701, 0.0963], ["O", "8f", 0.1117, 0.1819, 0.3896], ["O", "8f", 0.1829, 0.3958, 0.7847]], "relaxed_in": "r²SCAN", "starting_structure": "a guess, made by putting other elements into another crystal's structure, and relaxing or resizing it with learned potentials"}, "values": {"band_gap_eV": 2.05, "gap_type": "between opposite spins", "valence_top_at": "near k = (0, 0.17, 0)", "conduction_bottom_at": "near k = (1, 0.2, 0)", "least_direct_gap_eV": 2.08, "least_direct_gap_at": "zone-boundary point k = (1, 0, 0)", "sizes_of_the_largest_moments_within_atomic_spheres_μB": {"Ag": 0.55}}, "ground_state": {"method": "r²SCAN", "program": "dft", "energy_above_hull_meV_per_atom": 0, "band_gap_eV": 0.59, "magnetic_order": "ferrimagnetic"}, "notes_on_the_results": {"notes": ["The valence top is in the spin of the positive moments, and the conduction bottom in the other.", "The remaining notes are on the crystal's structure and ground state.", "Its opposed Ag moments are equal, as in an antiferromagnet, and it counts as ferrimagnetic only because no symmetry relates their sites."]}, "run_times": {"this_property": ["HSE06 single point with band energies (22 atoms, 30 k-points, bands at 9 k-points, spin-polarised): 84 s on 16 vCPUs (AMD EPYC)."]}}